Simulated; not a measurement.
{"series": "Diffusion of S along grain boundaries of Cu (fcc)", "what_changes": "the boundary", "about": "These values are gathered from the members' own records, and the series may have further members that aren't given here. A pair of members is compared in the methods that have both. The methods disagree on it if two put it in opposite orders, each by more than any stated margin, and it's otherwise too close to tell if one is within that margin. Signs are counted likewise. A percentage is null where the mean size is within the margin. Agreement between methods doesn't show that they're right.", "quantities": [{"quantity": "activation energy in the easiest direction, in eV", "methods_and_checks": ["r²SCAN forms and saddles in the DFT code, from a learned potential's search, with the other methods as single points on those structures, scaled to their own lattices. They're at 0 K, with one defect in a small periodic cell. Each activation energy counts from the lowest state in its own cell, so a boundary that binds the mover can have a higher one than the crystal and still carry more. H, B, C, N and O were made to travel only as interstitials. This sort missed its lab check, of activation energies in metals. Differences between guests in one metal were off by 0.41 eV, or 148% of their measured size. Differences between metals' self-diffusion were off by 0.50 eV, or 54% of their measured size. Most guests' measurements are of the triple product, which includes segregation, and were compared with the route's top over the guest in the perfect crystal. The median of three of our higher-energy boundaries stood for a polycrystal. Each was taken in its easiest direction, though a real polycrystal needs the harder ones too."], "members": [{"member": "Σ3 (111)[1-10] symmetric tilt boundary", "r²SCAN": 1.47, "PBEsol": 1.61, "RPBE": 1.27}, {"member": "Σ11 (113)[1-10] symmetric tilt boundary", "r²SCAN": 1.27, "PBEsol": 1.37, "RPBE": 1.09}, {"member": "Σ7 (111) twist boundary", "note": "For S as an interstitial, or on a site beside an interstitial Cu atom, at the boundary: at its highest point in either direction the two sides have sheared by 0.4 Å, which one defect couldn't do to a wide boundary, so that barrier may depend on the cell's width.", "r²SCAN": 1.3, "PBEsol": 1.4, "RPBE": 1.13}, {"member": "Σ3 (112)[1-10] symmetric tilt boundary", "note": "For S in place of Cu, with one Cu vacancy, at the boundary: in this narrow cell it can travel through its periodic image, by a closed row of displaced atoms or by leaving a part of itself behind, which is no lone defect's route. Such forms, and the hops whose proposed paths do so, were set aside. ", "r²SCAN": 0.91, "PBEsol": 0.91, "RPBE": 0.71}, {"member": "Σ9 (114)[1-10] symmetric tilt boundary", "r²SCAN": 1.11, "PBEsol": 1.26, "RPBE": 0.94}, {"member": "Σ9 (111)/(-1-15)[1-10] asymmetric tilt boundary", "note": "For S as an interstitial, or on a site beside an interstitial Cu atom, at the boundary: in this narrow cell it can travel through its periodic image, by a closed row of displaced atoms or by leaving a part of itself behind, which is no lone defect's route. Such forms, and the hops whose proposed paths do so, were set aside, though one such form lies 0.20 eV lower in r²SCAN, at the relaxations' settings. ", "r²SCAN": 0.74, "PBEsol": 0.75, "RPBE": 0.59}, {"member": "Σ27 (115)[1-10] symmetric tilt boundary", "r²SCAN": 0.74, "PBEsol": 0.91, "RPBE": 0.61}, {"member": "Σ11 (332)[1-10] symmetric tilt boundary", "r²SCAN": 0.63, "PBEsol": 0.65, "RPBE": 0.53}, {"member": "Σ5 (001) twist boundary", "note": "For S as an interstitial, or on a site beside an interstitial Cu atom, at the boundary: its highest hop along [-130] moves 5 atoms at once, by 7.0 Å in all, in a cell only 8.0 Å wide, so its barrier may depend on that width.", "r²SCAN": 0.68, "PBEsol": 0.7, "RPBE": 0.55}, {"member": "Σ13 (320)[001] symmetric tilt boundary", "r²SCAN": 0.85, "PBEsol": 0.9, "RPBE": 0.7}, {"member": "Σ9 (221)[1-10] symmetric tilt boundary", "r²SCAN": 0.66, "PBEsol": 0.7, "RPBE": 0.55}, {"member": "Σ19 (331)[1-10] symmetric tilt boundary", "r²SCAN": 0.47, "PBEsol": 0.48, "RPBE": 0.39}, {"member": "Σ13 (431)[-111] symmetric tilt boundary", "note": "For S as an interstitial, or on a site beside an interstitial Cu atom, at the boundary: its highest hop along [-111] moves 4 atoms at once, by 8.5 Å in all, in a cell only 9.8 Å wide, so its barrier may depend on that width.", "r²SCAN": 1.28, "PBEsol": 1.31, "RPBE": 1.1}, {"member": "Σ13 (510)[001] symmetric tilt boundary", "note": "For S as an interstitial, or on a site beside an interstitial Cu atom, at the boundary: in this narrow cell it can travel through its periodic image, by a closed row of displaced atoms or by leaving a part of itself behind, which is no lone defect's route. Such forms, and the hops whose proposed paths do so, were set aside. ", "r²SCAN": 0.72, "PBEsol": 0.62, "RPBE": 0.62}, {"member": "Σ7 (321)[-111] symmetric tilt boundary", "r²SCAN": 1.24, "PBEsol": 1.37, "RPBE": 1.04}, {"member": "Σ5 (310)[001] symmetric tilt boundary", "r²SCAN": 0.69, "PBEsol": 0.7, "RPBE": 0.58}, {"member": "Σ17 (410)[001] symmetric tilt boundary", "r²SCAN": 0.61, "PBEsol": 0.64, "RPBE": 0.51}, {"member": "Σ5 (210)[001] symmetric tilt boundary", "r²SCAN": 0.82, "PBEsol": 0.81, "RPBE": 0.64}], "agreement": {"margin": 0.05, "all methods": {"on_each_member's_sign": {"agree": 18, "disagree": 0}, "on_each_pair's_order": {"agree": 118, "disagree": 4, "too_close_to_tell": 31}}, "PBEsol against r²SCAN": {"on_each_member's_sign": {"agree": 18, "disagree": 0}, "on_each_pair's_order": {"agree": 121, "disagree": 2, "too_close_to_tell": 30}, "mean_difference": 0.05, "mean_absolute_difference_as_percent_of_the_mean_size": 6.9, "mean_absolute_difference_in_changes_between_members_as_percent_of_their_mean_size": 22.7}, "RPBE against r²SCAN": {"on_each_member's_sign": {"agree": 18, "disagree": 0}, "on_each_pair's_order": {"agree": 125, "disagree": 0, "too_close_to_tell": 28}, "mean_difference": -0.147, "mean_absolute_difference_as_percent_of_the_mean_size": 16.3, "mean_absolute_difference_in_changes_between_members_as_percent_of_their_mean_size": 13.8}}}, {"quantity": "segregation energy of the lowest state, in eV (negative where it's bound)", "methods_and_checks": ["r²SCAN forms and saddles in the DFT code, from a learned potential's search, with the other methods as single points on those structures, scaled to their own lattices. They're at 0 K, with one defect in a small periodic cell. Each activation energy counts from the lowest state in its own cell, so a boundary that binds the mover can have a higher one than the crystal and still carry more. H, B, C, N and O were made to travel only as interstitials. This sort missed its lab check, of activation energies in metals. Differences between guests in one metal were off by 0.41 eV, or 148% of their measured size. Differences between metals' self-diffusion were off by 0.50 eV, or 54% of their measured size. Most guests' measurements are of the triple product, which includes segregation, and were compared with the route's top over the guest in the perfect crystal. The median of three of our higher-energy boundaries stood for a polycrystal. Each was taken in its easiest direction, though a real polycrystal needs the harder ones too."], "members": [{"member": "Σ3 (111)[1-10] symmetric tilt boundary"}, {"member": "Σ11 (113)[1-10] symmetric tilt boundary", "r²SCAN": -0.37, "PBEsol": -0.34, "RPBE": -0.3}, {"member": "Σ7 (111) twist boundary", "note": "For S as an interstitial, or on a site beside an interstitial Cu atom, at the boundary: at its highest point in either direction the two sides have sheared by 0.4 Å, which one defect couldn't do to a wide boundary, so that barrier may depend on the cell's width.", "r²SCAN": -0.52, "PBEsol": -0.49, "RPBE": -0.43}, {"member": "Σ3 (112)[1-10] symmetric tilt boundary", "note": "For S in place of Cu, with one Cu vacancy, at the boundary: in this narrow cell it can travel through its periodic image, by a closed row of displaced atoms or by leaving a part of itself behind, which is no lone defect's route. Such forms, and the hops whose proposed paths do so, were set aside. ", "r²SCAN": -0.5, "PBEsol": -0.4, "RPBE": -0.39}, {"member": "Σ9 (114)[1-10] symmetric tilt boundary", "r²SCAN": -0.51, "PBEsol": -0.49, "RPBE": -0.41}, {"member": "Σ9 (111)/(-1-15)[1-10] asymmetric tilt boundary", "note": "For S as an interstitial, or on a site beside an interstitial Cu atom, at the boundary: in this narrow cell it can travel through its periodic image, by a closed row of displaced atoms or by leaving a part of itself behind, which is no lone defect's route. Such forms, and the hops whose proposed paths do so, were set aside, though one such form lies 0.20 eV lower in r²SCAN, at the relaxations' settings. ", "r²SCAN": -0.64, "PBEsol": -0.59, "RPBE": -0.54}, {"member": "Σ27 (115)[1-10] symmetric tilt boundary", "r²SCAN": -0.34, "PBEsol": -0.33, "RPBE": -0.27}, {"member": "Σ11 (332)[1-10] symmetric tilt boundary", "r²SCAN": -0.68, "PBEsol": -0.63, "RPBE": -0.58}, {"member": "Σ5 (001) twist boundary", "note": "For S as an interstitial, or on a site beside an interstitial Cu atom, at the boundary: its highest hop along [-130] moves 5 atoms at once, by 7.0 Å in all, in a cell only 8.0 Å wide, so its barrier may depend on that width.", "r²SCAN": -0.7, "PBEsol": -0.64, "RPBE": -0.57}, {"member": "Σ13 (320)[001] symmetric tilt boundary", "r²SCAN": -0.88, "PBEsol": -0.84, "RPBE": -0.74}, {"member": "Σ9 (221)[1-10] symmetric tilt boundary", "r²SCAN": -0.75, "PBEsol": -0.69, "RPBE": -0.6}, {"member": "Σ19 (331)[1-10] symmetric tilt boundary", "r²SCAN": -0.66, "PBEsol": -0.63, "RPBE": -0.56}, {"member": "Σ13 (431)[-111] symmetric tilt boundary", "note": "For S as an interstitial, or on a site beside an interstitial Cu atom, at the boundary: its highest hop along [-111] moves 4 atoms at once, by 8.5 Å in all, in a cell only 9.8 Å wide, so its barrier may depend on that width.", "r²SCAN": -1.09, "PBEsol": -1.01, "RPBE": -0.93}, {"member": "Σ13 (510)[001] symmetric tilt boundary", "note": "For S as an interstitial, or on a site beside an interstitial Cu atom, at the boundary: in this narrow cell it can travel through its periodic image, by a closed row of displaced atoms or by leaving a part of itself behind, which is no lone defect's route. Such forms, and the hops whose proposed paths do so, were set aside. ", "r²SCAN": -1.2, "PBEsol": -1.06, "RPBE": -1.02}, {"member": "Σ7 (321)[-111] symmetric tilt boundary", "r²SCAN": -1.09, "PBEsol": -1.02, "RPBE": -0.91}, {"member": "Σ5 (310)[001] symmetric tilt boundary", "r²SCAN": -1.03, "PBEsol": -0.93, "RPBE": -0.85}, {"member": "Σ17 (410)[001] symmetric tilt boundary", "r²SCAN": -1.04, "PBEsol": -0.94, "RPBE": -0.86}, {"member": "Σ5 (210)[001] symmetric tilt boundary", "r²SCAN": -1.15, "PBEsol": -1.07, "RPBE": -0.97}]}, {"quantity": "activation energy in the easiest direction less the perfect crystal's, in eV", "methods_and_checks": ["r²SCAN forms and saddles in the DFT code, from a learned potential's search, with the other methods as single points on those structures, scaled to their own lattices. They're at 0 K, with one defect in a small periodic cell. Each activation energy counts from the lowest state in its own cell, so a boundary that binds the mover can have a higher one than the crystal and still carry more. H, B, C, N and O were made to travel only as interstitials. This sort missed its lab check, of activation energies in metals. Differences between guests in one metal were off by 0.41 eV, or 148% of their measured size. Differences between metals' self-diffusion were off by 0.50 eV, or 54% of their measured size. Most guests' measurements are of the triple product, which includes segregation, and were compared with the route's top over the guest in the perfect crystal. The median of three of our higher-energy boundaries stood for a polycrystal. Each was taken in its easiest direction, though a real polycrystal needs the harder ones too."], "members": [{"member": "Σ3 (111)[1-10] symmetric tilt boundary", "r²SCAN": 0.0, "PBEsol": 0.0}, {"member": "Σ11 (113)[1-10] symmetric tilt boundary", "r²SCAN": -0.2, "PBEsol": -0.24, "RPBE": -0.19}, {"member": "Σ7 (111) twist boundary", "note": "For S as an interstitial, or on a site beside an interstitial Cu atom, at the boundary: at its highest point in either direction the two sides have sheared by 0.4 Å, which one defect couldn't do to a wide boundary, so that barrier may depend on the cell's width.", "r²SCAN": -0.17, "PBEsol": -0.21, "RPBE": -0.15}, {"member": "Σ3 (112)[1-10] symmetric tilt boundary", "note": "For S in place of Cu, with one Cu vacancy, at the boundary: in this narrow cell it can travel through its periodic image, by a closed row of displaced atoms or by leaving a part of itself behind, which is no lone defect's route. Such forms, and the hops whose proposed paths do so, were set aside. ", "r²SCAN": -0.57, "PBEsol": -0.7, "RPBE": -0.57}, {"member": "Σ9 (114)[1-10] symmetric tilt boundary", "r²SCAN": -0.37, "PBEsol": -0.36, "RPBE": -0.34}, {"member": "Σ9 (111)/(-1-15)[1-10] asymmetric tilt boundary", "note": "For S as an interstitial, or on a site beside an interstitial Cu atom, at the boundary: in this narrow cell it can travel through its periodic image, by a closed row of displaced atoms or by leaving a part of itself behind, which is no lone defect's route. Such forms, and the hops whose proposed paths do so, were set aside, though one such form lies 0.20 eV lower in r²SCAN, at the relaxations' settings. ", "r²SCAN": -0.74, "PBEsol": -0.86, "RPBE": -0.69}, {"member": "Σ27 (115)[1-10] symmetric tilt boundary", "r²SCAN": -0.73, "PBEsol": -0.7, "RPBE": -0.67}, {"member": "Σ11 (332)[1-10] symmetric tilt boundary", "r²SCAN": -0.84, "PBEsol": -0.96, "RPBE": -0.75}, {"member": "Σ5 (001) twist boundary", "note": "For S as an interstitial, or on a site beside an interstitial Cu atom, at the boundary: its highest hop along [-130] moves 5 atoms at once, by 7.0 Å in all, in a cell only 8.0 Å wide, so its barrier may depend on that width.", "r²SCAN": -0.79, "PBEsol": -0.92, "RPBE": -0.73}, {"member": "Σ13 (320)[001] symmetric tilt boundary", "r²SCAN": -0.63, "PBEsol": -0.71, "RPBE": -0.58}, {"member": "Σ9 (221)[1-10] symmetric tilt boundary", "r²SCAN": -0.81, "PBEsol": -0.92, "RPBE": -0.73}, {"member": "Σ19 (331)[1-10] symmetric tilt boundary", "r²SCAN": -1.0, "PBEsol": -1.14, "RPBE": -0.89}, {"member": "Σ13 (431)[-111] symmetric tilt boundary", "note": "For S as an interstitial, or on a site beside an interstitial Cu atom, at the boundary: its highest hop along [-111] moves 4 atoms at once, by 8.5 Å in all, in a cell only 9.8 Å wide, so its barrier may depend on that width.", "r²SCAN": -0.19, "PBEsol": -0.3, "RPBE": -0.18}, {"member": "Σ13 (510)[001] symmetric tilt boundary", "note": "For S as an interstitial, or on a site beside an interstitial Cu atom, at the boundary: in this narrow cell it can travel through its periodic image, by a closed row of displaced atoms or by leaving a part of itself behind, which is no lone defect's route. Such forms, and the hops whose proposed paths do so, were set aside. ", "r²SCAN": -0.76, "PBEsol": -1.0, "RPBE": -0.67}, {"member": "Σ7 (321)[-111] symmetric tilt boundary", "r²SCAN": -0.24, "PBEsol": -0.24, "RPBE": -0.24}, {"member": "Σ5 (310)[001] symmetric tilt boundary", "r²SCAN": -0.78, "PBEsol": -0.91, "RPBE": -0.7}, {"member": "Σ17 (410)[001] symmetric tilt boundary", "r²SCAN": -0.86, "PBEsol": -0.97, "RPBE": -0.77}, {"member": "Σ5 (210)[001] symmetric tilt boundary", "r²SCAN": -0.65, "PBEsol": -0.8, "RPBE": -0.64}]}, {"quantity": "activation energy of that mover's dilute flux in the easiest direction less the perfect crystal's, in eV (with the segregation energy counted)", "methods_and_checks": ["r²SCAN forms and saddles in the DFT code, from a learned potential's search, with the other methods as single points on those structures, scaled to their own lattices. They're at 0 K, with one defect in a small periodic cell. Each activation energy counts from the lowest state in its own cell, so a boundary that binds the mover can have a higher one than the crystal and still carry more. H, B, C, N and O were made to travel only as interstitials. This sort missed its lab check, of activation energies in metals. Differences between guests in one metal were off by 0.41 eV, or 148% of their measured size. Differences between metals' self-diffusion were off by 0.50 eV, or 54% of their measured size. Most guests' measurements are of the triple product, which includes segregation, and were compared with the route's top over the guest in the perfect crystal. The median of three of our higher-energy boundaries stood for a polycrystal. Each was taken in its easiest direction, though a real polycrystal needs the harder ones too."], "members": [{"member": "Σ3 (111)[1-10] symmetric tilt boundary"}, {"member": "Σ11 (113)[1-10] symmetric tilt boundary", "r²SCAN": -0.57, "PBEsol": -0.58, "RPBE": -0.49}, {"member": "Σ7 (111) twist boundary", "note": "For S as an interstitial, or on a site beside an interstitial Cu atom, at the boundary: at its highest point in either direction the two sides have sheared by 0.4 Å, which one defect couldn't do to a wide boundary, so that barrier may depend on the cell's width.", "r²SCAN": -0.69, "PBEsol": -0.7, "RPBE": -0.59}, {"member": "Σ3 (112)[1-10] symmetric tilt boundary", "note": "For S in place of Cu, with one Cu vacancy, at the boundary: in this narrow cell it can travel through its periodic image, by a closed row of displaced atoms or by leaving a part of itself behind, which is no lone defect's route. Such forms, and the hops whose proposed paths do so, were set aside. ", "r²SCAN": -1.07, "PBEsol": -1.11, "RPBE": -0.96}, {"member": "Σ9 (114)[1-10] symmetric tilt boundary", "r²SCAN": -0.88, "PBEsol": -0.85, "RPBE": -0.75}, {"member": "Σ9 (111)/(-1-15)[1-10] asymmetric tilt boundary", "note": "For S as an interstitial, or on a site beside an interstitial Cu atom, at the boundary: in this narrow cell it can travel through its periodic image, by a closed row of displaced atoms or by leaving a part of itself behind, which is no lone defect's route. Such forms, and the hops whose proposed paths do so, were set aside, though one such form lies 0.20 eV lower in r²SCAN, at the relaxations' settings. ", "r²SCAN": -1.38, "PBEsol": -1.45, "RPBE": -1.22}, {"member": "Σ27 (115)[1-10] symmetric tilt boundary", "r²SCAN": -1.07, "PBEsol": -1.03, "RPBE": -0.94}, {"member": "Σ11 (332)[1-10] symmetric tilt boundary", "r²SCAN": -1.52, "PBEsol": -1.59, "RPBE": -1.33}, {"member": "Σ5 (001) twist boundary", "note": "For S as an interstitial, or on a site beside an interstitial Cu atom, at the boundary: its highest hop along [-130] moves 5 atoms at once, by 7.0 Å in all, in a cell only 8.0 Å wide, so its barrier may depend on that width.", "r²SCAN": -1.49, "PBEsol": -1.55, "RPBE": -1.31}, {"member": "Σ13 (320)[001] symmetric tilt boundary", "r²SCAN": -1.51, "PBEsol": -1.55, "RPBE": -1.32}, {"member": "Σ9 (221)[1-10] symmetric tilt boundary", "r²SCAN": -1.56, "PBEsol": -1.61, "RPBE": -1.34}, {"member": "Σ19 (331)[1-10] symmetric tilt boundary", "r²SCAN": -1.66, "PBEsol": -1.77, "RPBE": -1.45}, {"member": "Σ13 (431)[-111] symmetric tilt boundary", "note": "For S as an interstitial, or on a site beside an interstitial Cu atom, at the boundary: its highest hop along [-111] moves 4 atoms at once, by 8.5 Å in all, in a cell only 9.8 Å wide, so its barrier may depend on that width.", "r²SCAN": -1.28, "PBEsol": -1.31, "RPBE": -1.11}, {"member": "Σ13 (510)[001] symmetric tilt boundary", "note": "For S as an interstitial, or on a site beside an interstitial Cu atom, at the boundary: in this narrow cell it can travel through its periodic image, by a closed row of displaced atoms or by leaving a part of itself behind, which is no lone defect's route. Such forms, and the hops whose proposed paths do so, were set aside. ", "r²SCAN": -1.96, "PBEsol": -2.05, "RPBE": -1.68}, {"member": "Σ7 (321)[-111] symmetric tilt boundary", "r²SCAN": -1.33, "PBEsol": -1.27, "RPBE": -1.15}, {"member": "Σ5 (310)[001] symmetric tilt boundary", "r²SCAN": -1.81, "PBEsol": -1.84, "RPBE": -1.55}, {"member": "Σ17 (410)[001] symmetric tilt boundary", "r²SCAN": -1.9, "PBEsol": -1.91, "RPBE": -1.64}, {"member": "Σ5 (210)[001] symmetric tilt boundary", "r²SCAN": -1.81, "PBEsol": -1.87, "RPBE": -1.61}]}]}